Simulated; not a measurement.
{"formula": "Sc5GaGe2", "space_group": "I4/mcm", "property": "magnetic ground state among collinear orders", "method": {"name": "r²SCAN", "program": "dft", "known_error": "On metals with no moment on V to Ni or in an f shell in our tests, it told rightly whether a magnet has a net moment or is an antiferromagnet in 4 of 7, gave moments to 7 of 18 that have no magnetic order, and made weak magnets' moments several times too large. Its competing phases and elements may have used any of our builds. Put on one zero, their energies agreed within 0.13 meV per atom in nine of ten, but about one magnetic run in fifty ended in another state."}, "structure": {"cell": {"a": 7.206, "c": 12.63}, "sites": [["Sc", "4c", 0, 0, 0], ["Sc", "16l", 0.1621, 0.6621, 0.1454], ["Ga", "4a", 0, 0, 0.25], ["Ge", "8h", 0.3602, 0.8602, 0]], "relaxed_in": "r²SCAN", "starting_structure": "a guess, made by putting other elements into a known structure and scaling its cell"}, "values": {"magnetic_order": "none", "kind_of_order_is_decided_in_this_method": true, "net_moment_μB_per_formula_unit": 0.0}, "ground_state": {"method": "r²SCAN", "program": "dft", "energy_above_hull_meV_per_atom": 62}, "notes_on_the_results": {"notes": ["No lower state came from starting with parallel or opposed spins."]}}